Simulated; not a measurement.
{"property": "local vibrational modes of a defect", "host": "wurtzite AlN", "formula": "AlN", "defect": "Ge on a site of Al paired with an interstitial N", "symbol": "Ge_Al–N_i", "charge": "+1", "space_group_of_the_host": "P6_3mc", "series": ["Local modes of an interstitial N paired with another defect, in wurtzite AlN", "Local modes of Ge_Al–N_i in wurtzite AlN, by charge", "Local modes of Ge_Al–N_i(+1) across hosts"], "method": "Every value is calculated by DFT, and not measured, in the plane-wave PAW program VASP 6.6.1, and is in the meta-GGA r²SCAN unless it's under another method's name. The cell has 72 sites, on the lattice of r²SCAN in our DFT code, with one mean-value k-point, a cutoff of 500 eV and the PAW files Al, Ge_d and N_GW_new. Its charge has a uniform background, and its forces no correction for that. Each run began with a rough one in PBEsol, from neutral atoms, whose mismatch in charge can set off a BRMIX warning there. The form and spin that it starts from were the lowest at this charge in HSE06, in a search of many sites, shapes and spins in our DFT code, on an earlier build, in which this charge is stable for some Fermi levels. That leaves out states whose carrier spreads into the host's bands. Such a search misses a lower form in about 4% of cases. r²SCAN relaxed that start, and moved the light atom (N#1) by ±0.02 Å along three axes. The other force constants began as the perfect supercell's in r²SCAN, with guessed springs for new bonds. Those that a local mode needs were then calculated, by further moves along it, until at least 95% of it lay along calculated moves. That analysis is by our own code. To compare methods, the screened hybrid HSE06 and the GGAs PBEsol and RPBE were each set to relax the defect in that cell, and to move it there along the highest of those modes, up to three (only the highest of a degenerate set), allowing for a small change in their shape. All keep that one lattice. Each method's own would change its values. There is no dispersion term, spin–orbit coupling, temperature or zero-point expansion of the lattice.", "lab_check": "For modes of heavier atoms, r²SCAN passed a check against 45 measured lines in semiconductors, with none in an oxide. It found no mode for one. Its harmonic values of the rest were 2.0% off on average and 9% at worst, and its changes between defects in one host were 8% off, with the right sign in 269 of the 270 that were over 3%. HSE06 was about 2% off, and PBEsol and RPBE 3 to 4% too low. Over both H and heavier atoms, 45 isotope shifts were 4.6% off. Most of the measured lines were read in abstracts, reviews and tables, and no mode in a gap of the host's bands was among them.", "known_error": "In 95 defects in oxides, nitrides and other crystals with wide gaps, a cell of about twice this size changed local modes by 0.5% on average and 2.6% at most, but for one that relaxed otherwise. A 2×2×2 k-mesh changed those of about 120 defects by 0.2% on average and 3% at most. Harder PAW files at 950 eV changed 115 defects' modes by 0.5% on average and 7% at most. Moving every atom changed three defects' by at most 0.2%. A mode near a band's edge can count as local in one cell and not in another, and one can be missed if it's weakly localised, above all in a gap, or if it lies mostly on a displaced neighbour. Under 1,000 cm⁻¹ HSE06's values, which come from its forces, are now and then rough. ", "definitions": "A local mode here lies outside the perfect crystal's phonon bands (over 1% above their top, or in a gap and 2.5% clear of them), and has at least 30% of its kinetic energy on the light atoms and their neighbours. The defect's other atoms may have modes of their own, which are given apart, and only where they were calculated and lie over 2% above the bands. The point group is that of the atoms within about 3 Å of the defect, to 0.05 Å. Modes that it makes degenerate are given as one, at their mean, since the cell's shape and its k-points can split them, and can lower the point group too. Wavenumbers are harmonic unless they're called anharmonic, and are for each element's commonest isotope. Whether a mode shows in infrared absorption or Raman scattering isn't calculated. A light atom's force constants and own wavenumbers are with every other atom held, along its three principal axes, and aren't lines of a spectrum. Its quartiles are those of the wavenumbers among which its kinetic energy along that axis is shared once all atoms move. Inside the host's bands these are rough, since they rest mostly on the perfect crystal's force constants, and are no sharp lines. A small v is a vacancy.", "structure_in_r²SCAN": {"shape": "One Ge lies 0.30 Å from a 4-fold site of Al, with 4 N at 1.84 to 1.87 Å. One N lies 0.82 Å from a 4-fold site of N, with 1 N at 1.35 Å and 3 Al at 1.84 to 2.18 Å. Those two atoms are 2.52 Å apart. Of the host's other atoms, these have drawn apart: N–Al from 1.89 to 2.55 Å and N–Al from 1.89 to 2.54 Å.", "point_group": "Cs", "atoms_Å": {"N#1": "0.000 0.000 0.000", "N#2": "0.784 0.448 -1.009", "Al#3": "-1.436 1.156 0.026", "Al#4": "0.295 -1.823 0.025", "Al#5": "0.319 0.176 2.148", "Ge#6": "2.183 1.251 -0.130"}, "largest_force_left_eV/Å": 0.006}, "electrons_in_r²SCAN": {"net_spin_μB": 1, "moments_in_the_atoms'_spheres_μB": {"N#1": 0.22, "N#2": 0.42}, "least_gap_within_one_spin_at_the_k_point_eV": 1.23, "energies_of_other_net_spins_above_it_unrelaxed_eV": {"3 μB": 4.46}}, "top_of_the_host's_phonon_bands_in_r²SCAN": "898 cm⁻¹, from the force constants of a perfect cell of 160 sites. Those lack the long-range field of the longest longitudinal optical waves, which may lie higher, or in a gap. Without that field a gap among the optical bands can also close, and a mode in it then isn't listed.", "local_modes": [{"r²SCAN_wavenumber_cm⁻¹": 1279, "degeneracy": 1, "lies": "42% above the host's phonon bands", "motion": "It mainly stretches N#2–N#1.", "shares_of_its_kinetic_energy": {"N#2": 0.51, "N#1": 0.48}, "moves_for_a_longest_of_1": {"N#1": "-0.61 -0.34 0.67", "N#2": "0.59 0.33 -0.74"}, "changes_of_bonds_with_those_moves": {"N#1–N#2": 1.97, "N#1–Al#3": -0.28, "N#1–Al#4": -0.26, "N#1–Al#5": -0.54}, "direction_of_N#1's_move": "46° from the c axis", "isotopes_in_r²SCAN": [{"change": "¹⁵N in place of ¹⁴N at N#1", "wavenumber_cm⁻¹": 1258, "shift_cm⁻¹": -20.5}, {"change": "¹⁵N in place of ¹⁴N at N#2", "wavenumber_cm⁻¹": 1257, "shift_cm⁻¹": -21.8}], "by_method_cm⁻¹": {"r²SCAN": 1279, "HSE06": 1353, "PBEsol": 1266, "RPBE": 1251}, "methods'_range_as_%_of_their_mean": 7.9}], "light_atoms_in_r²SCAN": [{"atom": "N#1", "neighbours_Å": {"N#2": 1.354, "Al#3": 1.844, "Al#4": 1.847, "Al#5": 2.179}, "principal_axes": [{"axis": "-0.66 -0.36 0.66", "force_constant_eV/Å²": 45.6, "own_wavenumber_cm⁻¹": 941, "quartiles_cm⁻¹": [420, 730, 1280]}, {"axis": "-0.50 0.87 -0.01", "force_constant_eV/Å²": 25.8, "own_wavenumber_cm⁻¹": 708, "quartiles_cm⁻¹": [510, 800, 820]}, {"axis": "-0.57 -0.33 -0.75", "force_constant_eV/Å²": 9.46, "own_wavenumber_cm⁻¹": 429, "quartiles_cm⁻¹": [330, 380, 460]}]}], "bonds_by_method_Å": {"N#1–N#2": {"r²SCAN": 1.354, "HSE06": 1.341, "PBEsol": 1.354, "RPBE": 1.361}}, "host_crystal": {"primitive_cell_Å": ["3.1071 0.0000 0.0000", "-1.5536 2.6908 0.0000", "0.0000 0.0000 4.9789"], "supercell_matrices": {"72 sites": [[-3, -1, -1], [3, 1, -1], [0, -3, 1]]}}, "run_times": ["r²SCAN relaxation, force constants and local modes, in VASP, in the small cell (73 atoms): 1,331 s on 16 vCPUs (Intel Xeon).", "HSE06 relaxation and displacements, in VASP, in the small cell (73 atoms): 1,064 s on 32 vCPUs (Intel Xeon).", "PBEsol relaxation and displacements, in VASP, in the small cell (73 atoms): 169 s on 16 vCPUs (Intel Xeon).", "RPBE relaxation and displacements, in VASP, in the small cell (73 atoms): 228 s on 16 vCPUs (Intel Xeon).", "r²SCAN single point at another spin, in VASP, in the small cell (73 atoms): 119 s on 16 vCPUs (AMD EPYC)."]}